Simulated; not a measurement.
{"series": "Guests at the Σ5 (310)[001] symmetric tilt boundary of W (bcc)", "what_changes": "the guest", "about": "These values are gathered from the members' own records, and the series may have further members that aren't given here. A pair of members is compared in the methods that have both. The methods disagree on it if two put it in opposite orders, each by more than any stated margin, and it's otherwise too close to tell if one is within that margin. Signs are counted likewise. A percentage is null where the mean size is within the margin. Agreement between methods doesn't show that they're right.", "quantities": [{"quantity": "segregation energy, in eV: the guest's lowest form at the boundary less its lowest in the bulk, so negative where it's bound", "methods_and_checks": ["r²SCAN relaxations, from a learned potential's search, with the other methods as single points on those structures, scaled to their own lattices. They're at 0 K, with one guest in a small periodic cell. In our tests on 14 cases in metals, twice the area moved the lowest segregation energy by 0.04 eV on average (6% of the mean size, and at most 0.20 eV), and the change in the work of separation by 0.05 eV on average (5% of the mean size, and at most 0.39 eV). Harder searches on other potentials found a form over 0.05 eV lower, in the bulk or at the boundary, in none of 40 random cases, and on the faces in 1 of 40. This sort missed its lab check, of segregation energies in metals. Differences between guests' enthalpies in one metal were off by 0.43 eV, or 139% of their measured size. The median of three of our higher-energy boundaries stood for a polycrystal. Ours is the lowest site's energy at 0 K, while a measurement is made hot, and averages over many sites."], "members": [{"member": "H", "r²SCAN": -1.03, "PBEsol": -1.08, "RPBE": -1.0}, {"member": "B", "r²SCAN": -4.27, "PBEsol": -4.24, "RPBE": -3.93}, {"member": "C", "r²SCAN": -2.88, "PBEsol": -2.89, "RPBE": -2.59}, {"member": "N", "r²SCAN": -2.39, "PBEsol": -2.38, "RPBE": -2.27}, {"member": "O", "r²SCAN": -2.74, "PBEsol": -2.66, "RPBE": -2.52}, {"member": "F", "r²SCAN": -2.91, "PBEsol": -2.78, "RPBE": -2.57}, {"member": "Mg", "r²SCAN": -0.29, "PBEsol": -0.23, "RPBE": -0.23}, {"member": "Al", "r²SCAN": -0.42, "PBEsol": -0.36, "RPBE": -0.36}, {"member": "Si", "r²SCAN": -1.14, "PBEsol": -0.95, "RPBE": -1.05}, {"member": "P", "r²SCAN": -2.84, "PBEsol": -2.54, "RPBE": -2.57}, {"member": "S", "r²SCAN": -3.02, "PBEsol": -2.76, "RPBE": -2.58}, {"member": "Cl", "r²SCAN": -2.34, "PBEsol": -2.04, "RPBE": -2.06}, {"member": "Ti", "r²SCAN": 0.09, "PBEsol": 0.13, "RPBE": 0.13}, {"member": "Cu", "r²SCAN": -0.75, "PBEsol": -0.71, "RPBE": -0.65}, {"member": "Zn", "r²SCAN": -0.61, "PBEsol": -0.55, "RPBE": -0.52}, {"member": "Mo", "r²SCAN": -0.11, "PBEsol": -0.1, "RPBE": -0.1}, {"member": "Ru", "r²SCAN": -1.04, "PBEsol": -0.99, "RPBE": -0.96}, {"member": "Ag", "r²SCAN": -0.87, "PBEsol": -0.84, "RPBE": -0.8}, {"member": "Sn", "r²SCAN": -1.03, "PBEsol": -1.02, "RPBE": -1.02}, {"member": "Ta", "r²SCAN": -0.12, "PBEsol": -0.12, "RPBE": -0.12}, {"member": "Re", "r²SCAN": -0.4, "PBEsol": -0.39, "RPBE": -0.39}], "agreement": {"margin": 0.05, "all methods": {"on_each_member's_sign": {"agree": 21, "disagree": 0}, "on_each_pair's_order": {"agree": 193, "disagree": 4, "too_close_to_tell": 13}}, "PBEsol against r²SCAN": {"on_each_member's_sign": {"agree": 21, "disagree": 0}, "on_each_pair's_order": {"agree": 196, "disagree": 4, "too_close_to_tell": 10}, "mean_difference": 0.0767, "mean_absolute_difference_as_percent_of_the_mean_size": 5.5, "mean_absolute_difference_in_changes_between_members_as_percent_of_their_mean_size": 7.4}, "RPBE against r²SCAN": {"on_each_member's_sign": {"agree": 21, "disagree": 0}, "on_each_pair's_order": {"agree": 194, "disagree": 0, "too_close_to_tell": 16}, "mean_difference": 0.14, "mean_absolute_difference_as_percent_of_the_mean_size": 9.4, "mean_absolute_difference_in_changes_between_members_as_percent_of_their_mean_size": 10.4}}}, {"quantity": "change in the ideal work of separation, in eV for each guest, when the boundary is parted into two free faces, with the guest in its lowest form on or just under either face", "methods_and_checks": ["r²SCAN relaxations, from a learned potential's search, with the other methods as single points on those structures, scaled to their own lattices. They're at 0 K, with one guest in a small periodic cell. In our tests on 14 cases in metals, twice the area moved the lowest segregation energy by 0.04 eV on average (6% of the mean size, and at most 0.20 eV), and the change in the work of separation by 0.05 eV on average (5% of the mean size, and at most 0.39 eV). Harder searches on other potentials found a form over 0.05 eV lower, in the bulk or at the boundary, in none of 40 random cases, and on the faces in 1 of 40. This sort passed its lab check, of the sign of a guest's effect on cohesion in metals. Most of those measurements are loose, and the size of the change is unchecked."], "members": [{"member": "H", "r²SCAN": -0.7, "PBEsol": -0.56, "RPBE": -0.69}, {"member": "B", "r²SCAN": 0.4, "PBEsol": 0.54, "RPBE": 0.44}, {"member": "C", "r²SCAN": -0.53, "PBEsol": -0.35, "RPBE": -0.52}, {"member": "N", "r²SCAN": -1.58, "PBEsol": -1.34, "RPBE": -1.6}, {"member": "O", "r²SCAN": -2.81, "PBEsol": -2.63, "RPBE": -2.86}, {"member": "F", "r²SCAN": -4.26, "PBEsol": -4.15, "RPBE": -4.47}, {"member": "Mg", "r²SCAN": -2.57, "PBEsol": -2.59, "RPBE": -2.39}, {"member": "Al", "r²SCAN": -1.62, "PBEsol": -1.61, "RPBE": -1.48}, {"member": "Si", "r²SCAN": -1.63, "PBEsol": -1.55, "RPBE": -1.5}, {"member": "P", "r²SCAN": -1.88, "PBEsol": -1.61, "RPBE": -1.71}, {"member": "S", "r²SCAN": -3.2, "PBEsol": -2.67, "RPBE": -3.13}, {"member": "Cl", "r²SCAN": -5.57, "PBEsol": -5.02, "RPBE": -5.39}, {"member": "Ti", "r²SCAN": -0.93, "PBEsol": -0.92, "RPBE": -0.88}, {"member": "Cu", "r²SCAN": -1.5, "PBEsol": -1.44, "RPBE": -1.49}, {"member": "Zn", "r²SCAN": -1.9, "PBEsol": -1.86, "RPBE": -1.88}, {"member": "Mo", "r²SCAN": -0.33, "PBEsol": -0.29, "RPBE": -0.31}, {"member": "Ru", "r²SCAN": -0.7, "PBEsol": -0.56, "RPBE": -0.71}, {"member": "Ag", "r²SCAN": -2.37, "PBEsol": -2.23, "RPBE": -2.4}, {"member": "Sn", "r²SCAN": -2.99, "PBEsol": -2.86, "RPBE": -2.84}, {"member": "Ta", "r²SCAN": -0.24, "PBEsol": -0.23, "RPBE": -0.19}, {"member": "Re", "r²SCAN": 0.1, "PBEsol": 0.11, "RPBE": 0.07}], "agreement": {"margin": 0.05, "all methods": {"on_each_member's_sign": {"agree": 21, "disagree": 0}, "on_each_pair's_order": {"agree": 196, "disagree": 4, "too_close_to_tell": 10}}, "PBEsol against r²SCAN": {"on_each_member's_sign": {"agree": 21, "disagree": 0}, "on_each_pair's_order": {"agree": 200, "disagree": 2, "too_close_to_tell": 8}, "mean_difference": 0.142, "mean_absolute_difference_as_percent_of_the_mean_size": 8.0, "mean_absolute_difference_in_changes_between_members_as_percent_of_their_mean_size": 9.5}, "RPBE against r²SCAN": {"on_each_member's_sign": {"agree": 21, "disagree": 0}, "on_each_pair's_order": {"agree": 201, "disagree": 0, "too_close_to_tell": 9}, "mean_difference": 0.0419, "mean_absolute_difference_as_percent_of_the_mean_size": 4.2, "mean_absolute_difference_in_changes_between_members_as_percent_of_their_mean_size": 6.3}}}]}